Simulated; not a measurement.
{"material": "amorphous Si₆₄Al₃₆ oxynitride with 27% N", "family": "silicate, aluminate and oxynitride glasses", "design": {"Al": 36, "Mg": 0, "Sr": 0, "La": 0, "Y": 0, "Sc": 0, "Ta": 0, "Ti": 0, "nitrogen": 27}, "nominal_atomic_percent": {"Si": 24.58, "Al": 13.83, "O": 44.96, "N": 16.63}, "method": "One small cell of this glass, which a learned potential quenched from the melt. r²SCAN in the DFT code relaxed the atoms without spin, in a cell whose volume the potential had set, and HSE06 was run on the result. A gap lies between a cell's highest filled and lowest empty levels at Γ, so tail and defect states count. The formation energy is from the elements' crystals and O₂ and N₂ molecules, with no correction. The quench is many orders of magnitude faster than any real melt's, and the glass has no hydrogen or pores, so a deposited film may be denser or lighter. This composition may crystallise, unmix or lose nitrogen when it is really melted.", "check_against_measurements": "None of these values has been checked against measurements.", "atoms_in_the_cell": {"Al": 11, "N": 13, "O": 35, "Si": 19}, "shows_crystalline_order": false, "formation_energy_ev_per_atom": -2.396, "r2scan_gap_ev": 3.915, "hse06_gap_ev": 4.857, "relaxation": {"converged": true, "steps": 5, "energy_change_ev": -0.109, "largest_force_left_ev_per_angstrom": 0.066}, "structure_from_the_learned_potential": {"cubic_cell_side_angstrom": 9.915, "positions_angstrom": {"Al": [[6.153, 0.471, 9.9], [1.773, 8.868, 2.273], [1.944, 9.653, 4.53], [8.509, 2.354, 5.945], [6.561, 6.337, 3.689], [1.464, 2.674, 9.164], [4.233, 1.326, 2.617], [5.018, 2.79, 6.63], [6.615, 4.59, 1.328], [4.325, 4.295, 3.777], [9.044, 5.044, 9.768]], "N": [[1.517, 7.127, 8.174], [0.162, 9.099, 3.418], [5.315, 5.791, 7.922], [6.685, 6.217, 0.338], [1.411, 1.449, 4.979], [0.67, 6.441, 4.663], [9.441, 1.298, 7.123], [6.129, 6.63, 5.461], [8.281, 3.793, 1.044], [0.36, 2.047, 2.653], [1.687, 9.245, 6.299], [6.216, 9.479, 6.01], [3.204, 6.654, 5.99]], "O": [[1.623, 8.434, 0.677], [2.484, 8.074, 3.726], [9.664, 6.658, 0.156], [5.609, 1.113, 3.665], [8.971, 3.951, 5.435], [1.202, 4.78, 6.721], [1.981, 1.83, 7.753], [8.235, 6.743, 3.353], [0.696, 4.346, 9.142], [4.834, 2.989, 8.319], [6.668, 2.278, 5.957], [5.977, 8.905, 0.752], [8.259, 1.012, 1.903], [5.166, 0.513, 8.519], [4.93, 4.257, 0.483], [8.076, 5.163, 8.299], [5.571, 7.262, 2.644], [2.78, 0.332, 2.803], [8.474, 8.137, 5.462], [3.284, 5.62, 3.517], [5.099, 1.678, 0.985], [1.365, 4.041, 4.226], [2.826, 2.607, 0.299], [3.354, 2.799, 3.285], [7.641, 0.979, 9.221], [0.013, 1.818, 9.832], [4.643, 4.293, 5.625], [3.964, 8.591, 7.436], [9.725, 9.19, 8.942], [4.194, 6.854, 0.378], [3.013, 4.979, 8.742], [7.214, 7.661, 7.762], [4.291, 1.25, 6.168], [5.973, 4.652, 3.046], [8.183, 1.08, 4.523]], "Si": [[9.112, 0.744, 8.702], [0.417, 4.822, 5.292], [2.431, 6.601, 4.44], [1.194, 0.982, 6.619], [4.402, 5.554, 9.345], [1.641, 2.545, 3.729], [9.116, 2.355, 1.356], [4.362, 2.753, 9.821], [0.614, 7.863, 9.473], [1.572, 5.409, 8.149], [5.632, 7.398, 1.064], [6.498, 0.892, 4.965], [9.235, 0.712, 3.218], [4.853, 9.895, 7.062], [4.79, 5.934, 6.275], [6.897, 6.235, 8.512], [7.008, 7.949, 6.16], [9.347, 7.578, 4.184], [2.528, 7.952, 7.0]]}}, "structure_relaxed_by_dft": {"cubic_cell_side_angstrom": 9.915, "positions_angstrom": {"Al": [[6.155, 0.459, 9.881], [1.797, 8.839, 2.254], [1.875, 9.634, 4.538], [8.511, 2.365, 5.948], [6.556, 6.353, 3.696], [1.46, 2.692, 9.153], [4.241, 1.302, 2.613], [5.017, 2.774, 6.627], [6.623, 4.601, 1.325], [4.322, 4.288, 3.769], [9.021, 5.054, 9.769]], "N": [[1.509, 7.134, 8.178], [0.17, 9.093, 3.417], [5.323, 5.796, 7.924], [6.692, 6.223, 0.339], [1.409, 1.453, 4.985], [0.668, 6.433, 4.656], [9.443, 1.314, 7.13], [6.136, 6.638, 5.465], [8.276, 3.793, 1.047], [0.355, 2.059, 2.662], [1.689, 9.247, 6.313], [6.227, 9.462, 6.002], [3.203, 6.661, 5.997]], "O": [[1.609, 8.438, 0.658], [2.502, 8.064, 3.73], [9.617, 6.676, 0.153], [5.623, 1.095, 3.655], [8.981, 3.951, 5.42], [1.196, 4.77, 6.726], [1.994, 1.815, 7.77], [8.229, 6.749, 3.338], [0.695, 4.366, 9.143], [4.82, 2.991, 8.315], [6.674, 2.274, 5.947], [5.938, 8.917, 0.763], [8.259, 1.006, 1.92], [5.213, 0.523, 8.48], [4.92, 4.269, 0.482], [8.067, 5.133, 8.287], [5.552, 7.266, 2.651], [2.792, 0.307, 2.787], [8.499, 8.121, 5.475], [3.293, 5.623, 3.523], [5.094, 1.693, 0.964], [1.388, 4.038, 4.246], [2.813, 2.625, 0.306], [3.366, 2.783, 3.286], [7.644, 1.009, 9.24], [0.024, 1.826, 9.847], [4.643, 4.293, 5.623], [3.963, 8.599, 7.447], [9.699, 9.193, 8.937], [4.19, 6.863, 0.374], [3.018, 4.986, 8.728], [7.234, 7.648, 7.771], [4.306, 1.235, 6.153], [5.967, 4.656, 3.041], [8.2, 1.061, 4.529]], "Si": [[9.101, 0.76, 8.7], [0.425, 4.814, 5.29], [2.427, 6.593, 4.452], [1.196, 0.987, 6.629], [4.399, 5.572, 9.338], [1.638, 2.546, 3.743], [9.094, 2.346, 1.359], [4.347, 2.775, 9.819], [0.588, 7.865, 9.464], [1.571, 5.423, 8.148], [5.625, 7.399, 1.069], [6.506, 0.879, 4.966], [9.256, 0.718, 3.223], [4.865, 9.886, 7.05], [4.802, 5.941, 6.279], [6.909, 6.223, 8.52], [7.036, 7.941, 6.171], [9.339, 7.57, 4.179], [2.528, 7.954, 7.016]]}}, "run_times": ["a learned potential's quench at 7 K/ps in LAMMPS, 4 melts to a run, 4 runs (401 atoms): 4,403 to 4,425 s each on 4 vCPUs (AMD EPYC).", "a learned potential's quench of 6 small cells in LAMMPS (78 atoms): 207 s on 4 vCPUs (AMD EPYC).", "r²SCAN relaxation, 6 runs (78 to 81 atoms): 16 to 38 s each on 16 vCPUs (AMD EPYC).", "r²SCAN single point, 6 runs (78 to 81 atoms): 5 to 12 s each on 16 vCPUs (AMD EPYC, Intel Xeon).", "HSE06 single point, 6 runs (78 to 81 atoms): 13 to 24 s each on 16 vCPUs (AMD EPYC, Intel Xeon)."]}